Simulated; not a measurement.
{"material": "Pm-3m LuMg(110) on P6₃mc GaN(11-20)", "family": "metals on semiconductors and insulators", "design": {"substrate": "GaN", "film": "LuMg", "fit": 1}, "method": "One abrupt interface between two stoichiometric slabs in vacuum, at 0 K, with the film strained to the substrate. Indices are on the axes of each space group's standard setting. Each crystal was relaxed beforehand in r²SCAN+rVV10 in VASP. The learned potential PET-MAD ranked its faces and endings, and with D3 chose the arrangement, and but for magnetic metals and some other magnets set the film's thinning and inner displacements and each slab's far face, which DFT holds as they are. r²SCAN+rVV10 in our DFT code (PAW, 480 eV, dipole correction) relaxed up to 6 Å on each side of the interface, and the same atoms of each slab alone, for up to three pairs of endings. The values are those of the pair with the highest work of separation less the cost of its two cuts, which is the potential's less what the bare slabs gain in DFT. Band edges are those of the unstrained bulk crystals in HSE06, plus any spin–orbit shift from r²SCAN in VASP, lined up by the atoms' potentials in each slab's middle, and followed to the interface along any field there.", "check_against_measurements": {"summary": "The barriers were compared with published measurements on 249 pairs, whatever face was measured and with a pair's two barriers related by its measured gap, and were 0.45 eV off for electrons and 0.53 for holes (root mean square), with the largest misses on wide gaps. Their differences between two substrates under one metal beat predicting none, though for electrons only narrowly without the gaps of over 5 eV, but those between two metals on one substrate didn't: they were 0.44 eV off against 0.38, though 70% of those measured at 0.2 eV or more had the right sign. The works were compared with those of 62 pairs, mostly from liquid drops on ceramics or glass and then raised by 28% (the median by which the solid metals' calculated surface energies exceed their liquids' measured surface tensions), and were 0.76 J/m² too high on average, most of all on nitrides, SiC and diamond, and their differences were worse than predicting none (1.04 against 0.54 J/m²). The dipole is unchecked. Where two metals' barriers were calculated to differ by 0.65 eV or more, the measured difference was typically a third of that, so a ranking of metals is the calculation's, and may not hold in real contacts. The 25 electron barriers that were calculated at 0.6 eV or less, with 1.5 eV or more for holes, were 0.5 eV too low on average. About a fifth of the library was added after this comparison: most of its magnets, ordered alloys and semimetals, every crystal of over 24 atoms, and those with Pr, Nd or a noble gas. Eleven electron barriers with those metals, seven of them Cr's, were then 0.77 eV off, or 0.43 without Cr on BN, which was 2.2 eV too low. Three more were stopped unfinished.", "properties": {"electron barrier": {"bar": "missed, with an error in a change of substrate of 0.63 eV, against a bar of 0.40 and 1.31 for predicting no change", "least_change_taken_as_resolved": "0.65 eV"}, "hole barrier": {"bar": "missed, with an error in a change of substrate of 0.80 eV, against a bar of 0.40 and 1.71 for predicting no change", "least_change_taken_as_resolved": "0.8 eV"}}, "failed": {"a barrier's change between two metals on one substrate": "an error of 0.44 eV, against a bar of 0.40 and 0.38 for predicting no change", "work of separation": "an error in a change of 1.04 J/m², against a bar of 0.45 and 0.54 for predicting no change"}}, "known_limit": "Against measurements of liquid metals on crystals with a gap, this method's works of separation did worse than predicting no change. They are those of ideal, clean faces, and can be many times the measured ones, above all on diamond, SiC and nitrides. Where our DFT code holds a lanthanide's 4f shell in the core, it uses pslibrary's PAW files with an added f projector. That projector was set by agreement with VASP, so a repeat in VASP isn't wholly independent.", "warnings": ["The 4f electrons of Lu are held in the core, as for a trivalent atom, by pslibrary's PAW files with an added f projector that was set by agreement with VASP.", "Nothing tests how far the two crystals would react in time, or whether this interface could be grown. Other faces, endings or oxygen contents can give very different values."], "substrate": {"formula": "GaN", "space_group": "P6_3mc", "lattice_lengths_A": [3.182, 3.182, 5.183], "face": "(11-20)", "cells_in_the_ending": 1, "outer_planes_before_relaxing": "Ga₂N₂, Ga₂N₂ at 1.6 Å", "on_the_relaxed_bare_face": "each element's outermost atom lies at a depth of 0.0 Å for N and 0.2 Å for Ga", "hse06_gap_eV": 3.2, "r2scan_rvv10_gap_without_spin_orbit_coupling_eV": 2.32, "spin_orbit_coupling_included": true, "bare_ionisation_energy_eV": 6.62, "bare_electron_affinity_eV": 3.42}, "film": {"formula": "LuMg", "space_group": "Pm-3m", "lattice_lengths_A": [3.71, 3.71, 3.71], "face": "(110)", "cells_in_the_ending": 1, "outer_planes_before_relaxing": "LuMg, LuMg at 2.6 Å", "on_the_relaxed_bare_face": "each element's outermost atom lies at a depth of 0.0 Å for Mg and 0.4 Å for Lu", "note": "The lattice lengths are the unstrained crystal's, and the bare levels the strained film's.", "bare_work_function_eV": 3.96}, "fit": "3 cells of LuMg(110) on 2 of GaN(11-20), with [1-10] along [0001], in 57.1 Å² and 126 atoms; the film is strained by −0.9% and −1.2% in the plane and +0.5% along its normal", "values": {"electron_barrier_eV": 0.99, "hole_barrier_eV": 2.21, "work_of_separation_J_per_m2": 2.56, "shortest_distance_across_A": 2.18, "interface_dipole_eV": -0.45}, "standard_errors": {}, "definitions": {"electron_barrier_eV": "The substrate's conduction edge less the Fermi level.", "hole_barrier_eV": "The Fermi level less the substrate's valence edge.", "work_of_separation_J_per_m2": "The energy to part the interface into two relaxed slabs, with the film still strained.", "shortest_distance_across_A": "The shortest distance between an atom of the substrate and one of the film.", "interface_dipole_eV": "How far joining raises the film's levels against the substrate's, from where a common vacuum level puts them."}, "search": ["the learned potential PET-MAD, with D3's dispersion, relaxed 32 placings, and has a work of separation of 2.55 J/m² for this one", "GaN ends, before relaxing and in one cell of its face, in Ga₂N₂, Ga₂N₂ at 1.6 Å", "LuMg ends, before relaxing and in one cell of its face, in LuMg, LuMg at 2.6 Å"], "other_endings": [], "bonding": "shortest distance across 2.18 Å (Lu–N, the film's atom first); contacts within 1.17 times their covalent radii and 0.7 Å of both atoms' shortest: Lu–N 7.0 per nm² at 2.18–2.50 Å, Mg–N 5.3 per nm² at 2.23–2.46 Å, Mg–Ga 7.0 per nm² at 2.53–2.81 Å, Lu–Ga 7.0 per nm² at 2.56–2.85 Å", "structure": {"cell_A": [[5.183, 0.0, 0.0], [0.0, 11.024, 0.0], [0.0, 0.0, 43.2]], "symbols": "Ga Ga N N Ga Ga N N Ga Ga N N Ga Ga N N Ga Ga N N Ga Ga N N Ga Ga N N Ga Ga N N Ga Ga N N Ga Ga N N Ga Ga N N Ga Ga N N Ga Ga N N Ga Ga N N Ga Ga N N Ga Ga N N Ga Ga N N Ga Ga N N Ga Ga N N Ga Ga N N Ga Ga N N Ga Ga N N Ga Ga N N Ga Ga N N Lu Mg Lu Mg Lu Mg Lu Mg Lu Mg Lu Mg Lu Mg Lu Mg Lu Mg Lu Mg Lu Mg Lu Mg Lu Mg Lu Mg Lu Mg", "substrate_atoms": 96, "positions_from_the_learned_potential_A": [[5.06, 0.73, 6.85], [2.46, 4.78, 6.85], [3.25, 0.93, 6.62], [0.66, 4.57, 6.63], [5.18, 3.65, 8.17], [2.59, 1.86, 8.17], [3.23, 3.68, 8.21], [0.64, 1.84, 8.21], [5.18, 0.91, 9.83], [2.59, 4.6, 9.83], [3.22, 0.93, 9.8], [0.63, 4.58, 9.8], [5.18, 3.67, 11.4], [2.59, 1.84, 11.4], [3.23, 3.67, 11.4], [0.64, 1.84, 11.4], [5.18, 0.92, 12.99], [2.59, 4.59, 12.99], [3.23, 0.92, 12.99], [0.64, 4.59, 12.99], [5.18, 3.67, 14.58], [2.59, 1.84, 14.58], [3.23, 3.67, 14.58], [0.64, 1.84, 14.58], [5.18, 0.92, 16.17], [2.59, 4.59, 16.17], [3.23, 0.92, 16.17], [0.64, 4.59, 16.17], [5.18, 3.67, 17.76], [2.59, 1.84, 17.76], [3.23, 3.67, 17.76], [0.64, 1.84, 17.76], [0.0, 0.92, 19.35], [2.59, 4.59, 19.34], [3.23, 0.91, 19.35], [0.64, 4.6, 19.33], [0.01, 3.65, 20.88], [2.59, 1.82, 20.93], [3.24, 3.65, 20.94], [0.64, 1.82, 20.97], [5.18, 0.96, 22.6], [2.64, 4.57, 22.53], [3.22, 0.91, 22.52], [0.68, 4.63, 22.4], [0.12, 3.86, 24.02], [2.61, 1.83, 24.1], [3.25, 3.72, 24.23], [0.58, 1.9, 24.23], [5.06, 6.24, 6.85], [2.46, 10.3, 6.85], [3.25, 6.45, 6.62], [0.66, 10.09, 6.63], [5.18, 9.17, 8.17], [2.59, 7.37, 8.17], [3.23, 9.19, 8.21], [0.64, 7.35, 8.21], [5.18, 6.42, 9.83], [2.59, 10.11, 9.83], [3.22, 6.44, 9.8], [0.63, 10.09, 9.8], [5.18, 9.19, 11.4], [2.59, 7.35, 11.4], [3.23, 9.19, 11.4], [0.64, 7.35, 11.4], [5.18, 6.43, 12.99], [2.59, 10.11, 12.99], [3.23, 6.43, 12.99], [0.64, 10.11, 12.99], [5.18, 9.19, 14.58], [2.59, 7.35, 14.58], [3.23, 9.19, 14.58], [0.64, 7.35, 14.58], [5.18, 6.43, 16.17], [2.59, 10.11, 16.17], [3.23, 6.43, 16.17], [0.64, 10.11, 16.17], [5.18, 9.19, 17.76], [2.59, 7.35, 17.76], [3.23, 9.19, 17.76], [0.64, 7.35, 17.76], [5.18, 6.43, 19.32], [2.59, 10.1, 19.35], [3.23, 6.43, 19.35], [0.64, 10.11, 19.35], [5.17, 9.21, 20.92], [2.58, 7.37, 20.91], [3.22, 9.2, 20.98], [0.64, 7.38, 20.9], [5.17, 6.45, 22.44], [2.59, 10.09, 22.6], [3.22, 6.42, 22.49], [0.63, 10.13, 22.51], [0.03, 9.16, 24.05], [2.54, 7.22, 24.12], [3.17, 9.18, 24.28], [0.58, 7.31, 24.07], [4.33, 2.94, 36.33], [1.74, 4.78, 36.58], [1.74, 2.94, 33.95], [4.34, 4.78, 33.8], [4.34, 2.94, 31.27], [1.75, 4.78, 31.27], [1.74, 2.95, 28.71], [4.34, 4.79, 28.67], [4.27, 2.83, 26.19], [2.0, 4.68, 25.83], [4.33, 6.62, 36.33], [1.74, 8.45, 36.58], [1.74, 6.61, 33.95], [4.34, 8.45, 33.8], [4.34, 6.62, 31.27], [1.75, 8.45, 31.27], [1.79, 6.6, 28.6], [4.35, 8.44, 28.53], [4.69, 6.5, 25.83], [1.62, 8.72, 26.14], [4.33, 10.29, 36.33], [1.74, 1.1, 36.58], [1.74, 10.29, 33.95], [4.34, 1.1, 33.8], [4.34, 10.29, 31.27], [1.75, 1.1, 31.27], [1.71, 10.31, 28.74], [4.34, 1.09, 28.74], [3.93, 10.45, 26.02], [1.37, 0.97, 26.12]], "relaxed_positions_A": [[5.06, 0.73, 6.85], [2.46, 4.78, 6.85], [3.25, 0.93, 6.62], [0.66, 4.57, 6.63], [5.18, 3.65, 8.17], [2.59, 1.86, 8.17], [3.23, 3.68, 8.21], [0.64, 1.84, 8.21], [5.18, 0.91, 9.83], [2.59, 4.6, 9.83], [3.22, 0.93, 9.8], [0.63, 4.58, 9.8], [5.18, 3.67, 11.4], [2.59, 1.84, 11.4], [3.23, 3.67, 11.4], [0.64, 1.84, 11.4], [5.18, 0.92, 12.99], [2.59, 4.59, 12.99], [3.23, 0.92, 12.99], [0.64, 4.59, 12.99], [5.18, 3.67, 14.58], [2.59, 1.84, 14.58], [3.23, 3.67, 14.58], [0.64, 1.84, 14.58], [5.18, 0.92, 16.17], [2.59, 4.59, 16.17], [3.23, 0.92, 16.17], [0.64, 4.59, 16.17], [5.18, 3.67, 17.76], [2.59, 1.84, 17.76], [3.23, 3.67, 17.76], [0.64, 1.84, 17.76], [-0.0, 0.92, 19.36], [2.59, 4.59, 19.35], [3.23, 0.91, 19.35], [0.64, 4.59, 19.33], [-0.0, 3.63, 20.88], [2.58, 1.81, 20.95], [3.23, 3.65, 20.93], [0.63, 1.81, 20.98], [5.17, 0.96, 22.64], [2.62, 4.56, 22.54], [3.21, 0.91, 22.54], [0.67, 4.61, 22.38], [0.1, 3.92, 24.03], [2.58, 1.8, 24.15], [3.22, 3.71, 24.22], [0.53, 1.9, 24.31], [5.06, 6.24, 6.85], [2.46, 10.3, 6.85], [3.25, 6.45, 6.62], [0.66, 10.09, 6.63], [5.18, 9.17, 8.17], [2.59, 7.37, 8.17], [3.23, 9.19, 8.21], [0.64, 7.35, 8.21], [5.18, 6.42, 9.83], [2.59, 10.11, 9.83], [3.22, 6.44, 9.8], [0.63, 10.09, 9.8], [5.18, 9.19, 11.4], [2.59, 7.35, 11.4], [3.23, 9.19, 11.4], [0.64, 7.35, 11.4], [5.18, 6.43, 12.99], [2.59, 10.11, 12.99], [3.23, 6.43, 12.99], [0.64, 10.11, 12.99], [5.18, 9.19, 14.58], [2.59, 7.35, 14.58], [3.23, 9.19, 14.58], [0.64, 7.35, 14.58], [5.18, 6.43, 16.17], [2.59, 10.11, 16.17], [3.23, 6.43, 16.17], [0.64, 10.11, 16.17], [5.18, 9.19, 17.76], [2.59, 7.35, 17.76], [3.23, 9.19, 17.76], [0.64, 7.35, 17.76], [5.17, 6.43, 19.33], [2.59, 10.1, 19.36], [3.23, 6.43, 19.34], [0.64, 10.11, 19.34], [5.17, 9.21, 20.93], [2.57, 7.36, 20.93], [3.22, 9.19, 20.98], [0.63, 7.38, 20.89], [5.16, 6.43, 22.42], [2.58, 10.08, 22.61], [3.21, 6.41, 22.49], [0.63, 10.12, 22.52], [0.05, 9.11, 24.06], [2.54, 7.2, 24.17], [3.17, 9.19, 24.29], [0.58, 7.26, 24.02], [4.48, 3.02, 36.43], [1.88, 4.86, 36.67], [1.89, 3.02, 34.04], [4.48, 4.86, 33.9], [4.49, 3.02, 31.37], [1.89, 4.86, 31.37], [1.9, 3.07, 28.79], [4.49, 4.89, 28.7], [4.3, 2.86, 26.13], [2.03, 4.69, 25.83], [4.48, 6.7, 36.43], [1.88, 8.53, 36.67], [1.89, 6.7, 34.04], [4.48, 8.53, 33.9], [4.49, 6.7, 31.37], [1.89, 8.53, 31.37], [1.93, 6.7, 28.63], [4.49, 8.55, 28.57], [4.77, 6.57, 25.84], [1.65, 8.91, 26.2], [4.48, 10.37, 36.43], [1.88, 1.18, 36.67], [1.89, 10.37, 34.04], [4.48, 1.18, 33.9], [4.49, 10.37, 31.37], [1.89, 1.19, 31.37], [1.9, 10.39, 28.86], [4.48, 1.15, 28.76], [3.97, 10.59, 25.88], [1.49, 1.11, 26.32]], "largest_force_eV_per_A": 0.036}, "run_times": ["structure search with the learned potential PET-MAD and D3 (126 atoms): 258 s on 16 vCPUs (AMD EPYC).", "r²SCAN+rVV10 potentials and edges of a bulk crystal in our DFT code (4 atoms): 6 s on 16 vCPUs (Intel Xeon).", "HSE06 band edges of a bulk crystal in our DFT code (4 atoms): 9 s on 16 vCPUs (Intel Xeon).", "r²SCAN+rVV10 relaxation of a slab in our DFT code, 2 runs (30 to 126 atoms): 120 to 2,032 s each on 16 vCPUs (Intel Xeon).", "r²SCAN+rVV10 single point of a slab in our DFT code, 2 runs (30 to 126 atoms): 51 to 1,740 s each on 16 vCPUs (Intel Xeon).", "r²SCAN+rVV10 relaxation of a slab in our DFT code (96 atoms): 138 s on 16 vCPUs (Intel Xeon).", "r²SCAN+rVV10 single point of a slab in our DFT code (96 atoms): 95 s on 16 vCPUs (Intel Xeon)."]}